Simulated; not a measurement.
{"material": "P6₃/mmc Ti₂AlC(0001) on I4₁/a SrMoO₄(101)", "family": "metals on semiconductors and insulators", "design": {"substrate": "SrMoO4", "film": "Ti2AlC", "fit": 1}, "method": "One abrupt interface between two stoichiometric slabs in vacuum, at 0 K, with the film strained to the substrate. Indices are on the axes of each space group's standard setting. Each crystal was relaxed beforehand in r²SCAN+rVV10 in VASP. The learned potential PET-MAD ranked its faces and endings, and with D3 chose the arrangement, and but for magnetic metals and some other magnets set the film's thinning and inner displacements and each slab's far face, which DFT holds as they are. r²SCAN+rVV10 in our DFT code (PAW, 480 eV, dipole correction) relaxed up to 6 Å on each side of the interface, and the same atoms of each slab alone, for up to three pairs of endings. The values are those of the pair with the highest work of separation less the cost of its two cuts, which is the potential's less what the bare slabs gain in DFT. Band edges are those of the unstrained bulk crystals in HSE06, plus any spin–orbit shift from r²SCAN in VASP, lined up by the atoms' potentials in each slab's middle, and followed to the interface along any field there.", "check_against_measurements": {"summary": "The barriers were compared with published measurements on 249 pairs, whatever face was measured and with a pair's two barriers related by its measured gap, and were 0.45 eV off for electrons and 0.53 for holes (root mean square), with the largest misses on wide gaps. Their differences between two substrates under one metal beat predicting none, though for electrons only narrowly without the gaps of over 5 eV, but those between two metals on one substrate didn't: they were 0.44 eV off against 0.38, though 70% of those measured at 0.2 eV or more had the right sign. The works were compared with those of 62 pairs, mostly from liquid drops on ceramics or glass and then raised by 28% (the median by which the solid metals' calculated surface energies exceed their liquids' measured surface tensions), and were 0.76 J/m² too high on average, most of all on nitrides, SiC and diamond, and their differences were worse than predicting none (1.04 against 0.54 J/m²). The dipole is unchecked. Where two metals' barriers were calculated to differ by 0.65 eV or more, the measured difference was typically a third of that, so a ranking of metals is the calculation's, and may not hold in real contacts. The 25 electron barriers that were calculated at 0.6 eV or less, with 1.5 eV or more for holes, were 0.5 eV too low on average. About a fifth of the library was added after this comparison: most of its magnets, ordered alloys and semimetals, every crystal of over 24 atoms, and those with Pr, Nd or a noble gas. Eleven electron barriers with those metals, seven of them Cr's, were then 0.77 eV off, or 0.43 without Cr on BN, which was 2.2 eV too low. Three more were stopped unfinished.", "properties": {"electron barrier": {"bar": "missed, with an error in a change of substrate of 0.63 eV, against a bar of 0.40 and 1.31 for predicting no change", "least_change_taken_as_resolved": "0.65 eV"}, "hole barrier": {"bar": "missed, with an error in a change of substrate of 0.80 eV, against a bar of 0.40 and 1.71 for predicting no change", "least_change_taken_as_resolved": "0.8 eV"}}, "failed": {"a barrier's change between two metals on one substrate": "an error of 0.44 eV, against a bar of 0.40 and 0.38 for predicting no change", "work of separation": "an error in a change of 1.04 J/m², against a bar of 0.45 and 0.54 for predicting no change"}}, "known_limit": "Against measurements of liquid metals on crystals with a gap, this method's works of separation did worse than predicting no change. They are those of ideal, clean faces, and can be many times the measured ones, above all on diamond, SiC and nitrides. Our DFT code often warns that a k-mesh, which is shifted off Γ, lacks the crystal's symmetry. For 107 bulk crystals with that warning, the HSE06 gaps were within 0.1 eV of VASP's. Its effect on the slabs is untested.", "warnings": ["Nothing tests how far the two crystals would react in time, or whether this interface could be grown. Other faces, endings or oxygen contents can give very different values."], "caution": "Some of these results are doubtful; see the notes after them.", "substrate": {"formula": "SrMoO4", "space_group": "I4_1/a", "lattice_lengths_A": [5.392, 5.392, 11.893], "face": "(101)", "cells_in_the_ending": 1, "outer_planes_before_relaxing": "SrO, O at 0.5 Å, O at 0.9 Å, MoO at 1.4 Å", "on_the_relaxed_bare_face": "each element's outermost atom lies at a depth of 0.0 Å for O, 0.3 Å for Sr and 1.2 Å for Mo", "hse06_gap_eV": 5.18, "r2scan_rvv10_gap_without_spin_orbit_coupling_eV": 4.1, "spin_orbit_coupling_included": true, "bare_ionisation_energy_eV": 6.68, "bare_electron_affinity_eV": 1.5}, "film": {"formula": "Ti2AlC", "space_group": "P6_3/mmc", "lattice_lengths_A": [3.052, 3.052, 13.682], "face": "(0001)", "cells_in_the_ending": 1, "outer_planes_before_relaxing": "Ti, C at 1.1 Å, Ti at 2.3 Å", "on_the_relaxed_bare_face": "each element's outermost atom lies at a depth of 0.0 Å for Ti, 1.1 Å for C and 4.5 Å for Al", "note": "The lattice lengths are the unstrained crystal's, and the bare levels the strained film's.", "bare_work_function_eV": 4.82}, "fit": "13 cells of Ti₂AlC(0001) on 3 of SrMoO₄(101), with [1-100] along [010], in 105.6 Å² and 248 atoms; the film is strained by +2.0% and −1.3% in the plane and −0.2% along its normal", "values": {"electron_barrier_eV": 0.36, "hole_barrier_eV": 4.83, "work_of_separation_J_per_m2": 2.9, "shortest_distance_across_A": 1.97, "interface_dipole_eV": 2.97}, "standard_errors": {"electron_barrier_eV": 0.2, "hole_barrier_eV": 0.2, "interface_dipole_eV": 0.2}, "definitions": {"electron_barrier_eV": "The substrate's conduction edge less the Fermi level.", "hole_barrier_eV": "The Fermi level less the substrate's valence edge.", "work_of_separation_J_per_m2": "The energy to part the interface into two relaxed slabs, with the film still strained.", "shortest_distance_across_A": "The shortest distance between an atom of the substrate and one of the film.", "interface_dipole_eV": "How far joining raises the film's levels against the substrate's, from where a common vacuum level puts them.", "standard_errors": "Rough allowances for tied endings, a field in a slab, charge in r²SCAN's bands or a semimetal's gap on the k-mesh. They aren't statistical, and leave out the method's own error."}, "search": ["the learned potential PET-MAD, with D3's dispersion, relaxed 32 placings of 2 pairs of endings, and has a work of separation of 3.11 J/m² for this one", "SrMoO₄ ends, before relaxing and in one cell of its face, in SrO, O at 0.5 Å, O at 0.9 Å, MoO at 1.4 Å", "Ti₂AlC ends, before relaxing and in one cell of its face, in Ti, C at 1.1 Å, Ti at 2.3 Å"], "other_endings": [], "bonding": "shortest distance across 1.97 Å (Ti–O, the film's atom first); contacts within 1.17 times their covalent radii and 0.7 Å of both atoms' shortest: Ti–O 31.2 per nm² at 1.97–2.58 Å, Ti–Mo 1.9 per nm² at 2.71–2.80 Å", "structure": {"cell_A": [[5.392, 0.0, 0.0], [-2.696, 19.587, 0.0], [0.0, 0.0, 44.8]], "symbols": "Sr O O O Mo O O Mo O O O Sr Sr O O O Mo O O Mo O O O Sr Sr O O O Mo O O Mo O O O Sr Sr O O O Mo O O Mo O O O Sr Sr O O O Mo O O Mo O O O Sr Sr O O O Mo O O Mo O O O Sr Sr O O O Mo O O Mo O O O Sr Sr O O O Mo O O Mo O O O Sr Sr O O O Mo O O Mo O O O Sr Sr O O O Mo O O Mo O O O Sr Sr O O O Mo O O Mo O O O Sr Sr O O O Mo O O Mo O O O Sr Al Ti C Ti Al Ti C Ti Al Ti C Ti Al Ti C Ti Al Ti C Ti Al Ti C Ti Al Ti C Ti Al Ti C Ti Al Ti C Ti Al Ti C Ti Al Ti C Ti Al Ti C Ti Al Ti C Ti Al Ti C Ti Al Ti C Ti Al Ti C Ti Al Ti C Ti Al Ti C Ti Al Ti C Ti Al Ti C Ti Al Ti C Ti Al Ti C Ti Al Ti C Ti Al Ti C Ti Al Ti C Ti Al Ti C Ti", "substrate_atoms": 144, "positions_from_the_learned_potential_A": [[2.76, 14.56, 6.96], [1.64, 19.19, 6.66], [-2.08, 16.91, 7.04], [0.67, 15.86, 7.57], [2.7, 18.36, 7.8], [-1.3, 19.44, 8.13], [-1.27, 14.39, 8.95], [0.01, 15.61, 9.17], [1.89, 17.98, 9.35], [-0.76, 17.02, 9.91], [1.33, 15.04, 10.22], [-0.0, 19.4, 10.38], [2.7, 16.73, 11.59], [-1.27, 14.6, 11.72], [-1.93, 19.13, 12.07], [0.76, 18.21, 12.49], [-0.0, 14.02, 12.82], [1.27, 15.23, 13.11], [-1.27, 16.63, 13.76], [-0.0, 17.84, 14.05], [-0.76, 13.65, 14.39], [-0.76, 19.26, 14.8], [1.27, 17.26, 15.15], [2.7, 15.13, 15.28], [2.7, 18.95, 16.51], [-1.27, 16.83, 16.64], [0.76, 14.83, 16.98], [3.46, 13.91, 17.4], [-0.0, 16.25, 17.73], [1.27, 17.45, 18.02], [-1.27, 18.86, 18.67], [2.7, 13.54, 18.96], [-0.76, 15.88, 19.3], [1.93, 14.96, 19.71], [1.27, 19.53, 20.07], [2.6, 17.36, 20.1], [-0.08, 14.86, 21.43], [-1.97, 18.82, 22.08], [0.64, 17.22, 21.88], [-1.46, 16.14, 23.13], [-0.57, 18.08, 23.02], [-1.6, 12.79, 23.38], [1.6, 14.54, 23.26], [3.22, 14.49, 24.07], [-0.52, 17.91, 25.07], [2.18, 16.18, 25.58], [-0.71, 14.66, 25.57], [0.78, 12.26, 23.92], [2.76, 1.5, 6.96], [1.64, 6.13, 6.66], [3.32, 3.85, 7.04], [0.67, 2.8, 7.57], [2.7, 5.31, 7.8], [4.09, 6.39, 8.13], [4.12, 1.33, 8.95], [0.01, 2.55, 9.17], [1.89, 4.92, 9.35], [4.63, 3.97, 9.91], [1.33, 1.98, 10.22], [-0.0, 6.34, 10.38], [2.7, 3.67, 11.59], [4.12, 1.54, 11.72], [3.46, 6.07, 12.07], [0.76, 5.15, 12.49], [-0.0, 0.96, 12.82], [1.27, 2.17, 13.11], [4.12, 3.58, 13.76], [-0.0, 4.78, 14.05], [4.63, 0.6, 14.39], [-0.76, 6.2, 14.8], [1.27, 4.21, 15.15], [2.7, 2.08, 15.28], [2.7, 5.9, 16.51], [4.12, 3.77, 16.64], [0.76, 1.77, 16.98], [3.46, 0.85, 17.4], [-0.0, 3.19, 17.73], [1.27, 4.4, 18.02], [4.12, 5.8, 18.67], [2.7, 0.48, 18.96], [4.63, 2.82, 19.3], [1.93, 1.9, 19.71], [1.21, 6.41, 20.11], [2.58, 4.23, 20.04], [0.02, 1.51, 21.35], [3.54, 5.54, 21.76], [1.11, 3.82, 22.12], [4.09, 2.89, 23.06], [-0.46, 4.6, 22.62], [3.07, 0.09, 23.29], [2.09, 1.28, 25.54], [3.83, 1.5, 24.51], [2.05, 4.33, 25.74], [4.83, 2.91, 25.64], [2.06, 19.43, 25.49], [2.07, 17.63, 23.8], [0.06, 8.03, 6.96], [-1.05, 12.66, 6.66], [0.62, 10.38, 7.04], [3.37, 9.33, 7.57], [0.0, 11.83, 7.8], [1.4, 12.91, 8.13], [1.42, 7.86, 8.95], [2.71, 9.08, 9.17], [-0.81, 11.45, 9.35], [1.94, 10.5, 9.91], [4.03, 8.51, 10.22], [2.69, 12.87, 10.38], [-0.0, 10.2, 11.59], [1.42, 8.07, 11.72], [0.76, 12.6, 12.07], [3.46, 11.68, 12.49], [2.7, 7.49, 12.82], [3.97, 8.7, 13.11], [1.42, 10.11, 13.76], [2.7, 11.31, 14.05], [1.93, 7.12, 14.39], [1.93, 12.73, 14.8], [-1.42, 10.73, 15.15], [-0.0, 8.61, 15.28], [-0.0, 12.43, 16.51], [1.42, 10.3, 16.64], [3.46, 8.3, 16.98], [0.76, 7.38, 17.4], [2.7, 9.72, 17.73], [-1.42, 10.93, 18.02], [1.42, 12.33, 18.67], [-0.0, 7.01, 18.96], [1.93, 9.35, 19.3], [-0.76, 8.43, 19.71], [-1.4, 13.03, 20.06], [0.08, 10.84, 20.12], [2.78, 7.93, 21.18], [1.95, 11.37, 21.84], [-0.32, 10.08, 23.4], [2.47, 9.11, 23.29], [3.35, 10.78, 22.84], [0.06, 6.12, 23.48], [-0.8, 8.72, 25.71], [0.93, 8.96, 24.59], [-0.65, 11.75, 25.76], [1.98, 10.34, 25.63], [2.0, 7.29, 25.62], [2.31, 5.65, 23.86], [-0.67, 5.76, 38.14], [0.25, 7.27, 35.91], [1.15, 5.76, 34.75], [-0.64, 5.76, 33.61], [0.27, 7.27, 31.36], [-0.64, 5.78, 29.11], [1.14, 5.78, 28.05], [0.28, 7.38, 26.82], [-0.67, 8.77, 38.14], [0.25, 10.28, 35.91], [1.15, 8.77, 34.75], [-0.64, 8.77, 33.61], [0.27, 10.28, 31.36], [-0.68, 8.78, 29.14], [1.12, 8.78, 28.04], [0.23, 10.28, 26.79], [2.02, 7.26, 38.14], [2.95, 8.77, 35.91], [3.85, 7.26, 34.75], [2.05, 7.27, 33.61], [2.96, 8.77, 31.36], [2.04, 7.29, 29.17], [3.83, 7.28, 28.03], [2.95, 8.75, 26.76], [-0.67, 11.78, 38.14], [0.25, 13.29, 35.91], [1.15, 11.78, 34.75], [-0.64, 11.79, 33.61], [0.27, 13.29, 31.36], [-0.65, 11.78, 29.17], [1.15, 11.79, 28.03], [0.12, 13.28, 26.89], [2.02, 10.28, 38.14], [2.95, 11.79, 35.91], [3.85, 10.28, 34.75], [2.05, 10.28, 33.61], [2.96, 11.79, 31.36], [2.03, 10.28, 29.14], [3.81, 10.29, 28.04], [3.01, 11.72, 26.76], [-0.67, 14.8, 38.14], [0.25, 16.31, 35.91], [1.15, 14.8, 34.75], [-0.64, 14.8, 33.61], [0.27, 16.31, 31.36], [-0.62, 14.84, 29.12], [1.17, 14.8, 27.95], [0.34, 16.22, 26.65], [2.02, 13.29, 38.14], [2.95, 14.8, 35.91], [-1.54, 13.29, 34.75], [2.05, 13.29, 33.61], [2.96, 14.8, 31.36], [2.05, 13.3, 29.11], [-1.55, 13.29, 28.03], [2.99, 14.8, 26.77], [-0.67, 17.81, 38.14], [0.25, 19.32, 35.91], [1.15, 17.81, 34.75], [-0.64, 17.81, 33.61], [0.27, 19.32, 31.36], [-0.59, 17.82, 29.01], [1.19, 17.8, 27.88], [0.28, 19.34, 26.62], [2.02, 16.3, 38.14], [-2.45, 17.81, 35.91], [-1.54, 16.3, 34.75], [2.05, 16.31, 33.61], [-2.43, 17.81, 31.36], [2.08, 16.32, 29.07], [-1.5, 16.32, 27.92], [-2.42, 17.8, 26.75], [2.02, 1.24, 38.14], [2.95, 2.75, 35.91], [3.85, 1.24, 34.75], [2.05, 1.24, 33.61], [2.96, 2.75, 31.36], [2.07, 1.22, 29.06], [3.87, 1.23, 27.93], [3.01, 2.78, 26.72], [2.02, 19.32, 38.14], [0.25, 1.24, 35.91], [-1.54, 19.32, 34.75], [2.05, 19.32, 33.61], [0.27, 1.24, 31.36], [2.08, 19.31, 29.04], [-1.52, 19.32, 27.9], [0.28, 1.26, 26.67], [2.02, 4.25, 38.14], [2.95, 5.76, 35.91], [3.85, 4.25, 34.75], [2.05, 4.25, 33.61], [2.96, 5.76, 31.36], [2.07, 4.24, 29.16], [3.86, 4.27, 28.03], [2.81, 5.78, 26.94], [4.72, 2.74, 38.14], [0.25, 4.25, 35.91], [1.15, 2.74, 34.75], [4.75, 2.75, 33.61], [0.27, 4.25, 31.36], [4.74, 2.73, 29.11], [1.17, 2.74, 28.01], [0.35, 4.17, 26.83]], "relaxed_positions_A": [[2.76, 14.56, 6.96], [1.64, 19.19, 6.66], [-2.08, 16.91, 7.04], [0.67, 15.86, 7.57], [2.7, 18.36, 7.8], [-1.3, 19.44, 8.13], [-1.27, 14.39, 8.95], [0.01, 15.61, 9.17], [1.89, 17.98, 9.35], [-0.76, 17.02, 9.91], [1.33, 15.04, 10.22], [-0.0, 19.4, 10.38], [2.7, 16.73, 11.59], [-1.27, 14.6, 11.72], [-1.93, 19.13, 12.07], [0.76, 18.21, 12.49], [0.0, 14.02, 12.82], [1.27, 15.23, 13.11], [-1.27, 16.63, 13.76], [0.0, 17.84, 14.05], [-0.76, 13.65, 14.39], [-0.76, 19.26, 14.8], [1.27, 17.26, 15.15], [2.7, 15.13, 15.28], [2.7, 18.95, 16.51], [-1.27, 16.83, 16.64], [0.76, 14.83, 16.98], [3.46, 13.91, 17.4], [0.0, 16.25, 17.73], [1.27, 17.45, 18.02], [-1.27, 18.86, 18.67], [2.7, 13.54, 18.96], [-0.76, 15.88, 19.3], [1.93, 14.96, 19.71], [1.26, 19.5, 20.06], [2.6, 17.35, 20.16], [-0.04, 14.75, 21.42], [-1.84, 18.82, 21.96], [0.67, 17.13, 21.88], [-1.53, 16.17, 23.01], [-0.55, 17.94, 23.04], [-1.51, 13.2, 23.02], [1.43, 14.6, 23.4], [3.07, 14.68, 24.06], [-0.67, 17.88, 25.05], [2.03, 16.32, 25.51], [-0.85, 14.83, 25.5], [0.65, 12.34, 23.91], [2.76, 1.5, 6.96], [1.64, 6.13, 6.66], [3.32, 3.85, 7.04], [0.67, 2.8, 7.57], [2.7, 5.31, 7.8], [4.09, 6.39, 8.13], [4.12, 1.33, 8.95], [0.01, 2.55, 9.17], [1.89, 4.92, 9.35], [4.63, 3.97, 9.91], [1.33, 1.98, 10.22], [-0.0, 6.34, 10.38], [2.7, 3.67, 11.59], [4.12, 1.54, 11.72], [3.46, 6.07, 12.07], [0.76, 5.15, 12.49], [0.0, 0.96, 12.82], [1.27, 2.17, 13.11], [4.12, 3.58, 13.76], [0.0, 4.78, 14.05], [4.63, 0.6, 14.39], [-0.76, 6.2, 14.8], [1.27, 4.21, 15.15], [2.7, 2.08, 15.28], [2.7, 5.9, 16.51], [4.12, 3.77, 16.64], [0.76, 1.77, 16.98], [3.46, 0.85, 17.4], [0.0, 3.19, 17.73], [1.27, 4.4, 18.02], [4.12, 5.8, 18.67], [2.7, 0.48, 18.96], [4.63, 2.82, 19.3], [1.93, 1.9, 19.71], [1.23, 6.44, 20.1], [2.57, 4.28, 20.06], [0.04, 1.44, 21.34], [3.46, 5.76, 22.05], [0.86, 3.91, 21.9], [3.92, 2.7, 23.08], [-0.8, 4.38, 22.44], [3.07, 0.05, 23.25], [1.88, 1.32, 25.48], [3.63, 1.45, 24.51], [1.88, 4.36, 25.62], [4.62, 2.88, 25.59], [1.9, 19.48, 25.52], [2.11, 17.86, 23.72], [0.06, 8.03, 6.96], [-1.05, 12.66, 6.66], [0.62, 10.38, 7.04], [3.37, 9.33, 7.57], [0.0, 11.83, 7.8], [1.4, 12.91, 8.13], [1.42, 7.86, 8.95], [2.71, 9.08, 9.17], [-0.81, 11.45, 9.35], [1.94, 10.5, 9.91], [4.03, 8.51, 10.22], [2.69, 12.87, 10.38], [0.0, 10.2, 11.59], [1.42, 8.07, 11.72], [0.76, 12.6, 12.07], [3.46, 11.68, 12.49], [2.7, 7.49, 12.82], [3.97, 8.7, 13.11], [1.42, 10.11, 13.76], [2.7, 11.31, 14.05], [1.93, 7.12, 14.39], [1.93, 12.73, 14.8], [-1.42, 10.73, 15.15], [0.0, 8.61, 15.28], [0.0, 12.43, 16.51], [1.42, 10.3, 16.64], [3.46, 8.3, 16.98], [0.76, 7.38, 17.4], [2.7, 9.72, 17.73], [-1.42, 10.93, 18.02], [1.42, 12.33, 18.67], [0.0, 7.01, 18.96], [1.93, 9.35, 19.3], [-0.76, 8.43, 19.71], [-1.36, 13.0, 20.0], [0.12, 10.88, 20.2], [2.76, 8.09, 21.36], [1.74, 12.21, 21.6], [-0.58, 10.39, 23.1], [2.16, 9.92, 22.86], [3.19, 11.43, 22.45], [0.61, 7.77, 22.85], [-0.77, 8.86, 25.47], [0.65, 9.16, 24.02], [-0.88, 11.89, 25.67], [1.65, 10.38, 25.43], [1.8, 7.43, 25.47], [1.61, 5.7, 23.7], [-0.82, 5.85, 38.06], [0.1, 7.35, 35.83], [1.0, 5.85, 34.67], [-0.79, 5.85, 33.53], [0.12, 7.36, 31.28], [-0.81, 5.87, 28.98], [0.98, 5.86, 27.9], [0.13, 7.48, 26.7], [-0.82, 8.86, 38.06], [0.1, 10.37, 35.83], [1.0, 8.86, 34.67], [-0.79, 8.86, 33.53], [0.12, 10.37, 31.28], [-0.83, 8.87, 29.04], [0.98, 8.87, 27.9], [0.03, 10.44, 26.74], [1.87, 7.35, 38.06], [2.8, 8.86, 35.83], [3.7, 7.35, 34.67], [1.9, 7.35, 33.53], [2.81, 8.86, 31.28], [1.89, 7.38, 29.05], [3.67, 7.37, 27.86], [2.81, 8.84, 26.64], [-0.82, 11.87, 38.06], [0.1, 13.38, 35.83], [1.0, 11.87, 34.67], [-0.79, 11.87, 33.53], [0.12, 13.38, 31.28], [-0.84, 11.86, 29.09], [0.95, 11.88, 27.92], [-0.09, 13.37, 26.8], [1.87, 10.37, 38.06], [2.8, 11.87, 35.83], [3.7, 10.37, 34.67], [1.9, 10.37, 33.53], [2.81, 11.88, 31.28], [1.86, 10.36, 29.04], [3.63, 10.37, 27.91], [2.8, 11.8, 26.69], [-0.82, 14.89, 38.06], [0.1, 16.39, 35.83], [1.0, 14.89, 34.67], [-0.79, 14.89, 33.53], [0.12, 16.4, 31.28], [-0.82, 14.91, 29.06], [0.97, 14.89, 27.88], [0.14, 16.32, 26.61], [1.87, 13.38, 38.06], [2.8, 14.89, 35.83], [-1.69, 13.38, 34.67], [1.9, 13.38, 33.53], [2.81, 14.89, 31.28], [1.85, 13.38, 29.02], [-1.76, 13.36, 27.94], [2.79, 14.93, 26.75], [-0.82, 17.9, 38.06], [0.1, 19.41, 35.83], [1.0, 17.9, 34.67], [-0.79, 17.9, 33.53], [0.12, 19.41, 31.28], [-0.76, 17.9, 28.97], [1.01, 17.88, 27.84], [0.13, 19.42, 26.66], [1.87, 16.39, 38.06], [-2.6, 17.9, 35.83], [-1.69, 16.39, 34.67], [1.9, 16.39, 33.53], [-2.58, 17.9, 31.28], [1.88, 16.4, 29.04], [-1.68, 16.4, 27.88], [-2.62, 17.88, 26.73], [1.87, 1.33, 38.06], [2.8, 2.83, 35.83], [3.7, 1.33, 34.67], [1.9, 1.33, 33.53], [2.81, 2.84, 31.28], [1.92, 1.32, 29.02], [3.71, 1.32, 27.9], [2.82, 2.88, 26.66], [1.87, 19.41, 38.06], [0.1, 1.33, 35.83], [-1.69, 19.41, 34.67], [1.9, 19.41, 33.53], [0.12, 1.33, 31.28], [1.91, 19.4, 29.01], [-1.68, 19.39, 27.88], [0.18, 1.32, 26.67], [1.87, 4.34, 38.06], [2.8, 5.85, 35.83], [3.7, 4.34, 34.67], [1.9, 4.34, 33.53], [2.81, 5.85, 31.28], [1.91, 4.34, 29.06], [3.69, 4.36, 27.9], [2.64, 5.86, 26.74], [4.57, 2.83, 38.06], [0.1, 4.34, 35.83], [1.0, 2.83, 34.67], [4.6, 2.83, 33.53], [0.12, 4.34, 31.28], [4.58, 2.83, 29.04], [1.0, 2.85, 27.93], [0.14, 4.23, 26.7]], "largest_force_eV_per_A": 0.072}, "notes_on_the_results": {"warnings": ["The Fermi level has reached r²SCAN's own conduction band, whose carriers hold it back, so the barriers are less sure. The edges are read just behind the relaxed atoms.", "The joined cell has rearranged, moving an atom of O in SrMoO₄ by 3.1 Å, and another search could end elsewhere.", "The crystals have begun to react or mix, and the values include that. These atoms have lost at least half of their shortest bonds to their own crystal, and are bonded to the other: 4 O of SrMoO₄ (from Mo to Ti)."]}, "run_times": ["structure search with the learned potential PET-MAD and D3 (248 atoms): 633 s on 16 vCPUs (Intel Xeon).", "r²SCAN+rVV10 potentials and edges of a bulk crystal in our DFT code (12 atoms): 10 s on 16 vCPUs (Intel Xeon).", "HSE06 band edges of a bulk crystal in our DFT code (12 atoms): 11 s on 16 vCPUs (AMD EPYC).", "r²SCAN+rVV10 relaxation of a slab in our DFT code, 5 runs (104 to 248 atoms): 426 to 4,939 s each on 16 vCPUs (Intel Xeon).", "r²SCAN+rVV10 single point of a slab in our DFT code (248 atoms): 347 s on 60 vCPUs (AMD EPYC).", "r²SCAN+rVV10 single point of a slab in our DFT code, 2 runs (104 to 144 atoms): 150 to 234 s each on 16 vCPUs (Intel Xeon)."]}